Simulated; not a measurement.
{"property": "how strain changes a point defect's energies", "host": "In0.5Ga0.5As ordered in (001) planes", "formula": "InGaAs2", "defect": "Sn on a site of In paired with Zn on a site of Ga", "symbol": "Sn_In–Zn_Ga", "method": "Plane-wave PAW DFT, in a supercell of 256 sites with one k-point away from Γ, Gaussian smearing of 0.01 eV and no symmetry, at 0 K and without vibrations, dispersion or spin–orbit coupling. Each charge starts from its own lowest site, structure and spin, which a search of many sites, rebonded shapes and random moves had found in r²SCAN and HSE06, without strain and with an older build. HSE06 relaxed the atoms to 0.005 eV/Å without strain, and to 0.01 at each strain of the series. DD-r²SCAN and r²SCAN each moved the atoms again, without strain. Each method has its own lattice and elastic constants, and its cutoff's middle is 390 eV in HSE06, 450 eV in DD-r²SCAN and 450 eV in r²SCAN. DD-r²SCAN is a dielectric-dependent global hybrid on r²SCAN, whose 8.0% of exact exchange is the inverse of r²SCAN's optical permittivity. Each relaxed cell was searched for lower electronic states. A strained one starts from the unstrained structure and magnetic order, so another form may come lower under strain. Dipoles come from the stress less the perfect supercell's, averaged over the defect's own symmetry.", "known_error": "Against measurements, and as a share of their mean size, HSE06 missed the volumes of 12 dopants in Si, Ge, GaAs and diamond by 20% on average, the pressure shifts of 16 levels in Si, Ge, GaAs and InP by 19%, and the traceless dipoles of 6 defects in Si and diamond by 26%, with every clear sign right. Most of those levels' shifts are largely the band's own. No other host was checked, and so no oxide or nitride.", "definitions": "Strain and stress are positive in tension. The conventional cell's a lies along x and its b in the plane of x and y, and tensors are listed as xx, yy, zz, yz, xz and xy. The elastic dipole is minus the formation energy's slope in the strain, with the atoms' chemical potentials fixed. The relaxation volume is that energy's slope in the pressure, where 1 Å³ is 6.24 meV/GPa. It's the crystal's change of volume at a fixed number of sites. An atom's listed neighbours are only its nearest, and may leave out bonds that are over about a tenth longer. This ordered cell's [1 0 0] is zinc blende's [1 1 0]. Under biaxial strain the crystal is a film on the named plane with a free face, and under uniaxial stress a bar along the named direction with free sides, both by linear elasticity. The values hold only for the printed form and its copies under the host's symmetry. Any form on an unlike site or along an unlike bond wasn't strained, though it can lie close in energy and have slopes of the other sign.", "notes": [], "host_crystal": {"space_group": "P-4m2", "a_b_c_Å": {"HSE06": [4.16, 4.16, 5.926], "DD-r²SCAN": [4.144, 4.144, 5.91], "r²SCAN": [4.153, 4.153, 5.922]}, "volume_per_atom_Å3": {"HSE06": 25.64, "DD-r²SCAN": 25.38, "r²SCAN": 25.54}, "bulk_modulus_GPa": {"HSE06": 64, "DD-r²SCAN": 66, "r²SCAN": 64}, "elastic_constants_in_HSE06_GPa": {"C11": 119, "C12": 24, "C13": 47, "C33": 100, "C44": 47, "C66": 25}, "band_gap_eV": {"HSE06": 0.61, "DD-r²SCAN": 0.67, "r²SCAN": 0.3}, "gap_under_pressure_meV_per_GPa": {"HSE06": 103.9, "DD-r²SCAN": 99.5, "r²SCAN": 96.0}}, "states": [{"charge": 0, "net_spin_μB": 0, "structure_in_HSE06": {"point_group_within_0.04_Å": "1", "in_words": "One Sn has 4 As at 2.60 to 2.63 Å, and lies on a site of In, which in the perfect crystal has 4 neighbours at a mean 2.62 Å. One Zn has 4 As at 2.48 to 2.53 Å, and lies on a site of Ga, which in the perfect crystal has 4 neighbours at a mean 2.49 Å.", "nearest_atoms_Å": ["Sn -1.06 -1.02 -1.48", "Zn 1.07 1.02 1.48", "As 3.13 1.05 0.12", "As 1.03 -1.05 2.84", "As 1.02 3.12 2.82", "As -1.05 1.04 0.10", "As -3.14 -1.05 -3.08", "As 1.04 -1.04 -3.06", "As -1.04 -3.12 0.10"]}, "Bader_charges_and_volumes_in_HSE06": "Sn +0.84 e and 24.7 Å³; Zn +0.63 e and 16.3 Å³; the perfect host's As -0.83 e and 31.3 Å³; the perfect host's Ga +0.83 e and 17.1 Å³; the perfect host's In +0.84 e and 22.9 Å³", "elastic_dipole_eV": {"HSE06": [0.5, 0.5, -0.6, 0.0, 0.0, 0.1], "DD-r²SCAN": [0.4, 0.4, -0.7, 0.0, 0.0, 0.1], "r²SCAN": [0.3, 0.3, -0.8, 0.0, 0.0, 0.0]}, "relaxation_volume_Å3": {"HSE06": 0.4, "DD-r²SCAN": 0.2, "r²SCAN": 0.0}, "slopes_of_the_formation_energy": {"meV_per_%_of_biaxial_strain": {"(0 0 1)": {"HSE06": -16, "DD-r²SCAN": -15, "r²SCAN": -14}}, "meV_per_%_of_strain_under_uniaxial_stress": {"[1 0 0]": {"HSE06": -8, "DD-r²SCAN": -8, "r²SCAN": -7}}}}], "agreement_of_the_methods": "Each of the defect's volumes and slopes has 3 methods. Of the 1 that aren't close to zero, they agree on every sign, and their range is a median 14% of the largest size.", "series_in_HSE06": {"hydrostatic_pressure": {"volume_change_%": [-1.5, 0.0, 1.5], "pressure_GPa": [1.0, 0.0, -0.92], "band_gap_eV": [0.708, 0.608, 0.509], "charge_0": {"change_in_formation_energy_meV": [2, 0, -3], "mean_distance_from_Sn_to_its_4_nearest_As_Å": [2.607, 2.618, 2.63], "mean_distance_from_Zn_to_its_4_nearest_As_Å": [2.476, 2.491, 2.506]}}, "biaxial_strain_on_(0 0 1)": {"strain_%": [-2.0, -1.0, 0.0, 1.0, 2.0], "stress_GPa": [-2.12, -1.02, 0.0, 0.96, 1.85], "volume_change_per_unit_strain": 1.05, "band_gap_eV": [0.675, 0.645, 0.608, 0.566, 0.484], "charge_0": {"change_in_formation_energy_meV": [31, 16, 0, -16, -33], "mean_distance_from_Sn_to_its_4_nearest_As_Å": [2.605, 2.611, 2.618, 2.625, 2.632], "mean_distance_from_Zn_to_its_4_nearest_As_Å": [2.467, 2.479, 2.491, 2.503, 2.515]}}, "uniaxial_stress_along_[1 0 0]": {"strain_%": [-1.0, 0.0, 1.0], "stress_GPa": [-0.99, 0.0, 0.95], "volume_change_per_unit_strain": 0.52, "band_gap_eV": [0.587, 0.608, 0.552], "charge_0": {"change_in_formation_energy_meV": [8, 0, -8], "mean_distance_from_Sn_to_its_4_nearest_As_Å": [2.615, 2.618, 2.622], "mean_distance_from_Zn_to_its_4_nearest_As_Å": [2.485, 2.491, 2.497]}}}, "run_times": ["HSE06 relaxation and search for lower states of the perfect supercell, in the DFT code (256 atoms): 104 s on one H200.", "HSE06 relaxation and search for lower states, in the DFT code (256 atoms): 104 s on one H100.", "HSE06 relaxations and searches for lower states under strain of the perfect supercell, in the DFT code, 3 runs (256 atoms): 194 to 353 s each on one H200.", "HSE06 relaxations and searches for lower states under strain, in the DFT code (256 atoms): 758 s on one H100.", "DD-r²SCAN relaxation and search for lower states of the perfect supercell, in the DFT code (256 atoms): 133 s on one H200.", "DD-r²SCAN relaxation and search for lower states, in the DFT code (256 atoms): 134 s on one H100.", "r²SCAN relaxation and search for lower states of the perfect supercell, in the DFT code (256 atoms): 312 s on 32 vCPUs (AMD EPYC).", "r²SCAN relaxation and search for lower states, in the DFT code (256 atoms): 504 s on 32 vCPUs (Intel Xeon 6975P-C)."]}